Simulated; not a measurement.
{"formula": "Na3PO4·3H2O", "space_group": "R3", "property": "effective masses", "method": {"name": "r²SCAN without spin–orbit coupling or phonons, as the bare bands' conductivity masses, averaged over each edge's carriers at 300 K", "program": "The DFT code and BoltzTraP2 26.3.1", "known_error": "We have no test on bands as narrow as its holes', whose masses depend strongly on the functional, and whose real carriers often hop as small polarons, while in our tests the electrons' masses of 12 semiconductors were 8% off HSE06's."}, "notes": ["A carrier's mass is the harmonic mean over directions.", "The distance to the next band is the least at one k-point, among the states within 0.1 eV of the edge.", "Coordinates of k are in the reciprocal axes of the conventional cell.", "The remaining notes are on the crystal's structure and ground state.", "The gap in r²SCAN is typically 20 to 30% too narrow, by our tests."], "values": {"electron_mass_mₑ": 0.49, "electron_density_of_states_mass_mₑ": 0.48, "effective_density_of_conduction_states_at_300_K_per_cm3": 8.4e+18, "conduction_bottom_at": "Γ", "distance_to_the_next_conduction_band_eV": 4.46, "hole_mass_mₑ": 25, "hole_masses_by_direction_mₑ": {"in the ab plane": 22, "along c": 33}, "hole_density_of_states_mass_mₑ": 34, "effective_density_of_valence_states_at_300_K_per_cm3": 5e+21, "valence_top_at": "zone-boundary point k = (0.5, 0.5, 0)", "distance_to_the_next_valence_band_eV": 0.0}, "structure": {"cell": {"a": 8.316, "c": 7.569}, "sites": [["Na", "9b", 0.0162, 0.2291, 0], ["H", "9b", 0.0266, 0.6835, 0.1998], ["H", "9b", 0.0356, 0.8404, 0.3175], ["P", "3a", 0, 0, 0.5999], ["O", "3a", 0, 0, 0.8024], ["O", "9b", 0.0783, 0.1999, 0.5248], ["O", "9b", 0.1249, 0.6846, 0.8716]], "relaxed_in": "r²SCAN", "starting_structure": "a guess, made by putting other elements into another crystal's structure, and relaxing or resizing it with learned potentials"}, "ground_state": {"method": "r²SCAN", "program": "dft", "energy_above_hull_meV_per_atom": 0, "magnetic_order": "none"}, "run_times": {"this_property": ["r²SCAN single point with band energies, 2 runs (17 atoms, 81 k-points): 9 s (bands at 3 k-points) and 17 s (bands at 59 k-points) on 4 vCPUs (Intel Xeon).", "r²SCAN single point with band energies, 4 runs (17 atoms, 81 k-points): from 6 s (bands at 94 k-points) to 23 s (bands at 320 k-points) on 16 vCPUs, summing to 58 s.", "BoltzTraP2, band interpolation and Boltzmann transport (17 atoms, 4 bands, 384 irreducible k-points): 29 s on 4 vCPUs (AMD EPYC).", "Together these used 19 vCPU-minutes."]}}